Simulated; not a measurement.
{"material": "amorphous Ge₂₃Sb₁₅Se₄₃.₄S₁₈.₆", "family": "chalcogenide glasses", "design": {"Ge": 23, "As": 0, "Sb": 15, "Si": 0, "Ga": 0, "chalcogens": {"Se": 70, "S": 30}}, "nominal_atomic_percent": {"Ge": 23, "Sb": 15, "Se": 43.4, "S": 18.6}, "method": "One small cell of this glass, which a learned potential quenched from the melt. r²SCAN-D3 in the DFT code relaxed the atoms without spin, in a cell whose volume the potential had set, and HSE06 was run on the result. A gap lies between a cell's highest filled and lowest empty levels at Γ. The gap without tail states leaves about four orbitals per hundred atoms out of each band. The formation energy is from the elements' crystals, with no correction. The quench is many orders of magnitude faster than any real melt's, and the glass has no hydrogen or pores, so a deposited film may be denser or lighter. This composition may crystallise or unmix when it is really melted. In tests r²SCAN-D3 lowered the potential's resting cells by 20 to 75 meV/atom, so the potential's structures are approximate.", "check_against_measurements": "None of these values has been checked against measurements.", "atoms_in_the_cell": {"Ge": 18, "S": 15, "Sb": 12, "Se": 35}, "shows_crystalline_order": false, "formation_energy_ev_per_atom": -0.21, "r2scan_gap_ev": 0.869, "r2scan_gap_without_tail_states_ev": 1.859, "hse06_gap_ev": 1.157, "hse06_gap_without_tail_states_ev": 2.345, "relaxation": {"converged": true, "steps": 27, "energy_change_ev": -4.142, "largest_force_left_ev_per_angstrom": 0.046}, "structure_from_the_learned_potential": {"cubic_cell_side_angstrom": 13.378, "positions_angstrom": {"Ge": [[0.56, 0.39, 3.69], [3.112, 10.459, 12.807], [7.812, 0.61, 7.373], [11.099, 5.414, 9.835], [12.765, 3.468, 4.557], [11.311, 5.856, 3.056], [8.131, 12.266, 10.523], [10.929, 5.305, 12.763], [0.472, 10.884, 8.605], [11.162, 8.78, 8.874], [6.966, 7.898, 8.864], [4.465, 6.043, 1.8], [4.689, 1.243, 7.164], [0.962, 0.901, 7.348], [2.919, 3.292, 13.317], [8.103, 11.377, 3.501], [1.186, 13.156, 13.342], [10.55, 9.455, 3.585]], "S": [[2.113, 7.712, 5.77], [11.764, 0.007, 3.573], [10.007, 6.736, 11.259], [4.695, 2.339, 0.881], [12.448, 12.393, 12.949], [11.315, 0.501, 0.387], [6.376, 10.009, 3.918], [3.929, 8.16, 2.206], [12.608, 9.911, 6.977], [1.337, 9.513, 0.401], [0.998, 2.546, 3.329], [2.524, 12.342, 11.739], [1.575, 13.054, 5.584], [9.735, 4.165, 8.627], [9.287, 13.064, 8.774]], "Sb": [[6.445, 4.714, 7.264], [3.113, 8.185, 7.996], [1.214, 7.942, 11.908], [11.087, 13.233, 5.958], [3.235, 4.594, 4.983], [1.086, 9.872, 5.214], [6.068, 9.141, 1.612], [6.896, 9.274, 11.19], [4.992, 12.833, 4.132], [10.203, 1.708, 11.866], [6.004, 3.509, 12.509], [10.269, 5.673, 6.754]], "Se": [[12.094, 6.645, 0.952], [7.934, 0.461, 12.272], [3.677, 8.658, 11.328], [6.54, 5.721, 9.643], [9.525, 7.284, 3.768], [5.909, 12.519, 6.683], [5.443, 5.298, 3.835], [13.034, 13.079, 8.949], [9.593, 10.928, 5.393], [5.985, 11.421, 10.037], [8.981, 7.909, 7.494], [13.183, 5.808, 4.544], [4.9, 11.306, 0.738], [10.709, 3.568, 3.358], [12.399, 6.579, 8.209], [6.133, 5.944, 0.122], [5.535, 8.59, 7.119], [7.222, 0.121, 3.035], [3.774, 3.969, 11.228], [4.5, 2.08, 4.953], [2.311, 5.186, 1.257], [0.904, 2.102, 12.993], [12.521, 4.247, 11.299], [9.477, 10.559, 1.754], [9.306, 10.31, 11.19], [9.431, 3.629, 0.108], [2.757, 10.815, 8.041], [12.861, 9.321, 3.188], [1.883, 12.537, 2.165], [3.863, 4.907, 7.472], [6.449, 2.284, 8.555], [9.107, 1.554, 5.67], [2.868, 1.39, 8.648], [13.168, 9.823, 10.65], [12.74, 2.629, 6.8]]}}, "structure_relaxed_by_dft": {"cubic_cell_side_angstrom": 13.378, "positions_angstrom": {"Ge": [[0.585, 0.317, 3.686], [3.132, 10.464, 12.725], [8.073, 13.167, 7.512], [11.178, 5.609, 9.575], [12.676, 3.342, 4.553], [11.148, 5.433, 2.873], [8.394, 11.989, 10.889], [10.99, 5.083, 12.547], [0.499, 10.908, 8.407], [10.565, 10.025, 9.56], [6.714, 7.776, 9.118], [4.597, 6.163, 1.723], [4.811, 1.335, 6.888], [1.1, 0.888, 7.186], [2.871, 3.307, 0.033], [8.272, 11.493, 3.789], [1.134, 13.252, 13.37], [10.557, 8.882, 4.111]], "S": [[2.033, 7.537, 5.765], [11.813, 13.181, 3.636], [9.991, 6.587, 11.214], [4.716, 2.294, 0.733], [12.418, 12.423, 13.144], [11.251, 0.56, 0.505], [6.233, 10.367, 3.969], [4.032, 8.32, 1.846], [12.634, 10.078, 6.711], [1.231, 9.618, 0.228], [1.071, 2.476, 3.527], [2.578, 12.523, 11.843], [1.647, 12.919, 5.512], [9.965, 4.697, 7.944], [9.951, 12.477, 9.356]], "Sb": [[6.302, 4.667, 7.325], [2.878, 7.963, 8.065], [0.55, 8.246, 11.749], [11.188, 13.188, 6.087], [3.377, 4.646, 4.799], [1.038, 9.67, 4.989], [6.231, 9.359, 1.588], [6.357, 9.176, 11.387], [5.139, 12.804, 3.755], [10.227, 1.545, 11.849], [5.847, 3.596, 12.29], [10.385, 6.823, 6.721]], "Se": [[12.253, 6.118, 0.848], [7.878, 0.502, 12.197], [3.773, 8.763, 11.128], [6.662, 5.482, 9.72], [9.314, 6.794, 3.272], [5.429, 12.484, 6.35], [5.564, 5.662, 3.857], [13.301, 13.182, 8.908], [9.185, 11.282, 6.0], [6.321, 11.338, 9.96], [8.595, 8.449, 7.801], [12.902, 5.685, 4.513], [5.129, 11.415, 0.498], [10.753, 3.097, 3.205], [12.42, 7.187, 8.389], [6.301, 5.915, 0.115], [5.342, 8.266, 7.252], [7.508, 0.205, 3.042], [3.513, 4.103, 11.29], [4.847, 2.332, 4.757], [2.436, 5.202, 1.454], [0.767, 2.228, 13.294], [12.453, 4.124, 10.902], [9.627, 10.405, 2.286], [9.494, 10.146, 11.865], [9.368, 3.524, 13.304], [2.755, 10.606, 7.921], [12.844, 8.743, 3.15], [1.996, 12.604, 2.138], [3.706, 4.825, 7.372], [6.441, 2.254, 8.368], [9.27, 1.488, 6.21], [3.014, 1.446, 8.399], [12.988, 10.365, 10.569], [12.703, 2.469, 6.799]]}}, "run_times": ["a learned potential's quench at 0.5 K/ps in LAMMPS, 4 melts to a run, 4 runs (399 to 401 atoms): 5,970 to 8,384 s each on 4 vCPUs (AMD EPYC).", "a learned potential's quench of 6 small cells in LAMMPS (81 atoms): 233 s on 4 vCPUs (AMD EPYC).", "r²SCAN-D3 relaxation, 6 runs (79 to 81 atoms): 71 to 382 s each on 16 vCPUs (AMD EPYC).", "r²SCAN-D3 single point, 6 runs (79 to 81 atoms): 9 to 21 s each on 16 vCPUs (AMD EPYC, Intel Xeon).", "HSE06 single point, 6 runs (79 to 81 atoms): 26 to 41 s each on 16 vCPUs (AMD EPYC, Intel Xeon)."]}